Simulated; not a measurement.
{"formula": "Ba2Zn3Si4", "space_group": "C2/m", "property": "plasma frequency and Fermi velocity", "method": {"name": "r²SCAN", "program": "The DFT code and BoltzTraP2 26.3.1", "known_error": "In our tests on 28 metals, its plasma frequencies missed the measured ones by 13% in the median and were mostly too high, most of all in the magnets Fe and FeSn, at 1.7 and 2.6 times the measured."}, "notes": ["The sums over the Fermi surface are at 300 K, without spin–orbit coupling. The plasma frequency is Drude's, unscreened. All electrons are taken to have one mean free path λ, which isn't calculated. Correlations that make electrons heavier are left out."], "caution": "Some of these results are doubtful; see the notes after them.", "values": {"plasma_frequency_eV": 2.1, "rms_fermi_velocity_1e5_m_per_s": 5.54, "resistivity_times_mean_free_path_1e-16_ohm_m2": 66.1, "lowest_plasma_frequency_eV": 1.57, "highest_plasma_frequency_eV": 2.61, "resistivity_times_mean_free_path_along_best_axis_1e-16_ohm_m2": 45.0, "resistivity_times_mean_free_path_along_worst_axis_1e-16_ohm_m2": 109}, "structure": {"cell": {"a": 11.4, "b": 4.461, "c": 15.294, "beta": 95.44}, "sites": [["Ba", "4i", 0.0643, 0, 0.3673], ["Ba", "4i", 0.1644, 0, 0.0932], ["Zn", "4i", 0.103, 0, 0.8439], ["Zn", "4i", 0.2162, 0, 0.5695], ["Zn", "4i", 0.3431, 0, 0.2987], ["Si", "4i", 0.2659, 0, 0.7412], ["Si", "4i", 0.3943, 0, 0.4687], ["Si", "4i", 0.4387, 0, 0.0585], ["Si", "4i", 0.477, 0, 0.7921]], "relaxed_in": "r²SCAN", "starting_structure": "a guess, made by putting other elements into another crystal's structure, and relaxing or resizing it with learned potentials"}, "ground_state": {"method": "r²SCAN", "program": "dft", "energy_above_hull_meV_per_atom": 36, "magnetic_order": "none"}, "notes_on_the_results": {"notes": ["The plasma frequency is 2.61 eV along b, 1.98 at 10° from c and 1.57 at 10° from the normal to the bc plane, with a root mean square of 2.10. On their own k-mesh, these sums have 0.12 states per eV and atom at the Fermi level.", "The resistivity times λ is 45.0 × 10⁻¹⁶ Ω m² along b, 71.4 at 7° from c and 109 at 7° from the normal to the bc plane, with a harmonic mean of 66.1.", "A check of the slopes at some points suggests that the interpolation makes the plasma frequency about 5% too low."]}, "run_times": {"this_property": ["r²SCAN single point with band energies, 17 runs (18 atoms, 120 k-points): from 14 s (bands at 60 k-points) to 1.9 min (bands at 1,668 k-points) on 16 vCPUs (AMD EPYC), summing to 19 min.", "BoltzTraP2, band interpolation and Boltzmann transport, 4 runs (18 atoms, 6 bands): from 2 s (181 irreducible k-points) to 7 s (1,132 irreducible k-points) on 4 vCPUs (AMD EPYC), summing to 15 s.", "BoltzTraP2, band interpolation and Boltzmann transport, 2 runs (18 atoms, 6 bands): 26 s (3,335 irreducible k-points) and 3.7 min (9,181 irreducible k-points) on 32 vCPUs (AMD EPYC).", "Together these used 7.2 vCPU-hours."]}}